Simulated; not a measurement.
{"formula": "La5MgZn6", "space_group": "Immm", "property": "magnetic ordering temperature, exchange couplings and magnons", "method": {"name": "r²SCAN linear response, with a classical Monte Carlo", "program": "The DFT code and UppASD 6.0.2"}, "notes": ["The spins are turned slightly, with all the electrons free to relax, and the energy is mapped on E = −Σ J e·e over pairs of unit vectors, so a positive J favours parallel spins.", "The Curie–Weiss temperature is much rougher than an ordering temperature, and can have the wrong sign where couplings compete.", "A coupling's neighbours are the number of such pairs that an atom of its first site has, on average.", "An element's sites are numbered as they come in the structure."], "caution": "Some of these results are doubtful; see the notes after them.", "values": {"curie_temperature_K": 21, "mean_field_temperature_K": 35, "curie_weiss_temperature_K": 27, "model_keeps_the_order": true, "magnon_bandwidth_meV": null, "mean_spins_with_what_they_induce_μB": {"La1": 0.14, "La3": 0.29}, "chief_couplings": [{"pair": "La1–La3", "distance_Å": 3.72, "neighbours": 4, "J_meV": 1.87}, {"pair": "La1–La1", "distance_Å": 5.11, "neighbours": 2, "J_meV": 0.99}, {"pair": "La3–La3", "distance_Å": 5.11, "neighbours": 2, "J_meV": 0.34}, {"pair": "La3–La3", "distance_Å": 5.14, "neighbours": 4, "J_meV": 0.59}, {"pair": "La3–La3", "distance_Å": 5.42, "neighbours": 1, "J_meV": 0.5}, {"pair": "La3–La3", "distance_Å": 7.46, "neighbours": 2, "J_meV": 0.54}, {"pair": "La3–La3", "distance_Å": 10.3, "neighbours": 1, "J_meV": -0.35}]}, "structure": {"cell": {"a": 5.11, "b": 7.463, "c": 15.712}, "sites": [["La", "2a", 0, 0, 0], ["La", "4i", 0, 0, 0.3333], ["La", "4j", 0.5, 0, 0.1724], ["Mg", "2d", 0.5, 0, 0.5], ["Zn", "4h", 0, 0.231, 0.5], ["Zn", "8l", 0, 0.2669, 0.1518]], "relaxed_in": "r²SCAN", "starting_structure": "a guess, made by putting other elements into a known structure and scaling its cell"}, "ground_state": {"method": "r²SCAN", "program": "dft", "energy_above_hull_meV_per_atom": 45, "magnetic_order": "ferromagnetic", "kind_of_order_is_decided_in_this_method": false}, "notes_on_the_results": {"notes": ["No d or f shell in it has a moment of over 0.25 μB, so the model takes the atoms with the largest moments for its spins. Such moments needn't act as rigid spins, so its temperatures may be far off.", "In this calculation it is a metal.", "All of one atom's couplings add up to: La1 +11.2, La3 +7.60 meV. The model fades them out between 12 and 24 Å, and each sum is of the faded ones, though the chief couplings are given whole.", "Cooled in UppASD, the model ends in a spiral with a period of about 67 Å, 0.01 meV per spin below this order. That gain is only 0.3% of the cooled state's energy. In that state the La3–La3 pairs at 5.14 Å that are parallel in this order have a mean cosine of +0.94, and the La3–La3 pairs at 7.46 Å that are parallel in this order have a mean cosine of +0.77. That is so near to this order that it counts as the same. But the DFT code, with all the couplings that its k-mesh gives and none faded out, warned that the order is unstable. So it is doubtful that the order holds, though the model keeps it.", "Moments this small change their size as they turn, which the model leaves out, so the temperatures may be wrong by a factor of two or more.", "Since this order isn't stable in the model, it has no magnons.", "The response is on a k-mesh of 384 points, with a smearing of 0.1 eV.", "A metal's distant couplings converge slowly. In our test on 142 metals of up to 16 atoms, by the force theorem, a k-mesh 1.5 times as fine, with the couplings faded out by 36 Å, changed the mean-field temperature by a median 1%. It changed those stiffnesses and magnon speeds that we would give as values by a median 3%, and one in ten by over 14%, and it reversed the order's stability against small turns in 9 of the metals.", "The remaining notes are on the crystal's structure and ground state.", "The magnetic order is undecided, since the lowest states are too close to rank with confidence. DFT often gives a metal weak moments that the real one lacks, so this one's may not be real."]}, "run_times": {"this_property": ["r²SCAN single point (12 atoms, 48 k-points, spin-polarised, light settings): 18 s on 4 vCPUs (AMD EPYC).", "r²SCAN single point with exchange couplings (12 atoms, 384 k-points, spin-polarised): 13 min on 16 vCPUs (Intel Xeon).", "UppASD, classical Heisenberg Monte Carlo temperature scan with the model's ground state (3 spins and 917 couplings per cell, supercells of some thousands of spins): 44 min on 2 vCPUs (AMD EPYC).", "Together these used 4.8 vCPU-hours."]}}